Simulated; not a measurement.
{"reaction": "Pt(CH3)2(cod) + CH3 → Pt(CH2)(CH3)(cod) + CH4", "what": "Abstraction in the gas: CH3 takes H from C.", "abbreviations": {"cod": "1,5-cyclooctadiene, C8H12"}, "about": "One reaction of two uncharged molecules in the gas. The first is a precursor for atomic layer or chemical vapour deposition, a fragment of one or the product of its earlier exchanges, and the other a co-reactant, etchant, by-product or radical that it may meet. Such reactions run where doses overlap, and are only analogues of those on a surface. The reaction was listed by rule, so the same pair may react faster in another way, and its molecules may never have been made. Each is taken as a monomer, though some, such as BH3 and many of Al's, dimerise. Formulas show which atoms are joined, and no multiple bonds.", "method": {"program": "PySCF 2.15.1, in Gaussian basis sets with density fitting. Elements beyond Kr have scalar-relativistic core potentials, and lighter ones no relativity.", "search": "The learned potential OrbMol-v2 searched each molecule's shapes, conformers and spins. It sought the path from random guesses with the bonds half made, and by drawing the free molecules together, and followed each saddle down on both sides. Isomers of one complex are taken to interconvert freely.", "structures": "The lowest few forms of each molecule and the lowest path's saddles were relaxed in ωB97X-D3(BJ), in def2-TZVP with def2-SVP on C and H. So were that path's intermediates, and the reactants' complex and the deepest one where the potential binds them by over 34 kJ/mol, in one whole spin. That functional also gave the harmonic vibrations (by finite differences), the dipoles, the Mayer bond orders and the Hirshfeld charges, whose free atoms are spherical, spin-restricted Hartree–Fock ones.", "energies": "Single points on those structures in def2-TZVPD, with no counterpoise correction. ωB97M-V is the main method, and each molecule has the spin that is lowest in it. Open shells are unrestricted, and so is a singlet saddle, pair's complex or molecule with a partly filled d shell, where ωB97X-D3(BJ) finds that lower. Those states were tested for stability only in that functional, from which the others start. The d⁰ molecules of Cr, Ru and Os were tested too, unless a doubt says otherwise, but are taken as open shells only where all four functionals prefer that by 8 kJ/mol or more, since exact exchange favours it. Other singlet molecules are restricted and untested. r²SCAN has no exact exchange, and usually puts barriers too low. Spin–orbit coupling is left out, but for the levels of free O, OH and halogen atoms, which are from separate first-order PBE0 runs in our DFT code.", "thermal_terms": "Ideal gases at 1 bar, of rigid rotors with unscaled harmonic vibrations, each in one conformer. The entropy of modes under about 100 cm⁻¹ is damped by Grimme's formula. All the methods share these terms.", "rates": "Transition-state theory from the free reactants over each saddle, with Eckart's tunnelling. That is in series with their meeting, as hard spheres 5 Å across, and with the products' parting, by detailed balance with such a meeting (or for a single product, with its falling apart at kT/h). They're forward rates, in the limit of high pressure, with any complex in a steady state. An error of 10 kJ/mol changes one eightfold at 300 °C. The shared entropies' error can be tenfold too, and isn't in the spread."}, "known_errors": ["Against measurements on small molecules, ωB97M-V missed three of our five marks. Its reaction enthalpies are off by 7 kJ/mol on average (8%) in 27 cases with no transition metal, which passed, and by 20 (24%) in 14 with one, which missed. Its 16 rates of abstraction are off threefold on average, which passed. Its 12 other rates are off twentyfold, and their changes between like cases by 106%, which missed. The worst are its only two of transition metals: Ti(NMe2)4 with NH3 is ten million times too slow, for no known reason, and Fe(CO)4 with H2, which changes spin, 20,000 times too fast. Its 20 activation energies are off by 7 kJ/mol (42%), which missed. In that order CCSD(T), which lacks that Ti case, is off by 6%, 16%, elevenfold, eightfold and 21%. Four more cases have no calculated rate. Nearly all the rates are of silanes and germanes, and none is of Mo, W, Ru, Rh or Ir, nor of an exchange between centres, a silylation, an addition to an oxo or a transfer of O.", "In 47 random cases with a rate, most of them small, a separate search from other random starts gave one over ten times higher in 1 (2%), by 300,000 times, and over ten times lower in 2.", "DFT refines only the potential's lowest saddle for a stage, unless that fails. "], "molecules": {"Pt(CH3)2(cod)": {"spin": "singlet", "reacting_bonds": ["C–H 1.10 Å, order 0.96"], "charges_e": ["Pt +0.36", "C -0.27"], "dipole_D": 3.82, "symmetry_number": 2}, "CH3": {"spin": "doublet", "dipole_D": 0.0, "symmetry_number": 6}, "Pt(CH2)(CH3)(cod)": {"spin": "doublet", "charges_e": ["Pt +0.35"], "dipole_D": 3.78, "symmetry_number": 1}, "CH4": {"spin": "singlet", "reacting_bonds": ["C–H 1.10 Å, order 1.00"], "dipole_D": 0.0, "symmetry_number": 12}}, "reaction_enthalpy_at_298_K_kJ_mol": {"ωB97M-V": -33.8, "PW6B95-D3(BJ)": -38.5, "PBE0-D3(BJ)": -35.9, "r²SCAN-D4": -36.2, "range": "4.7 kJ/mol, 13% of their mean size", "signs": "agree"}, "of_which_zero_point_kJ_mol": 5.3, "reaction_entropy_at_298_K_J_mol_K": -1.6, "ωB97M-V_reaction_free_energy_at_1_bar_kJ_mol": {"100 °C": -33.3, "200 °C": -33.0, "300 °C": -32.7, "400 °C": -32.3}, "paths": [{"whole_spin": "doublet", "tries": 224, "path": "The lowest found. A lower one may exist.", "stages": [{"saddle_between": "the reactants' complex and the products' complex, by descents on the potential, whose saddle is like this one", "imaginary_mode_cm-1": "1676i", "enthalpy_over_the_free_reactants_at_298_K_kJ_mol": {"ωB97M-V": 43.2, "PW6B95-D3(BJ)": 32.7, "PBE0-D3(BJ)": 27.0, "r²SCAN-D4": 26.7, "range": "16.5 kJ/mol, 51% of their mean size", "signs": "agree"}, "of_which_zero_point_kJ_mol": -2.7, "entropy_at_298_K_J_mol_K": -132.2, "parting": ["C–H 1.29 Å, order 0.58"], "forming": ["C–H 1.42 Å, order 0.46"], "charge_on_the_first_reactants_atoms_e": 0.04, "spin_on_them": 0.47, "structure_Å": "Pt 0.00 0.00 0.00; C -0.42 -0.96 -1.75; H -1.44 -0.82 -2.15; H -0.39 -2.21 -1.44; H 0.32 -0.89 -2.56; C 1.98 -0.15 -0.53; H 2.19 0.52 -1.38; H 2.67 0.10 0.29; H 2.22 -1.18 -0.87; C 0.44 1.60 1.45; H 1.42 1.98 1.15; C 0.41 0.41 2.15; H 1.37 -0.09 2.33; C -0.75 -0.07 3.02; H -1.27 0.80 3.45; H -0.35 -0.63 3.87; C -1.75 -0.97 2.26; H -1.35 -1.99 2.24; H -2.71 -1.01 2.80; C -1.98 -0.56 0.82; H -2.32 -1.37 0.16; C -2.09 0.74 0.34; H -2.48 0.86 -0.68; C -2.08 1.99 1.20; H -2.51 1.76 2.19; H -2.76 2.73 0.75; C -0.68 2.61 1.35; H -0.66 3.30 2.21; H -0.48 3.23 0.46; C -0.38 -3.59 -1.13; H -0.14 -4.11 -2.07; H -1.39 -3.81 -0.75; H 0.41 -3.67 -0.37"}], "lowest_complexes_found": [{"what": "the reactants' complex", "enthalpy_over_the_free_reactants_at_298_K_kJ_mol": {"ωB97M-V": -30.7, "PW6B95-D3(BJ)": -28.3, "PBE0-D3(BJ)": -30.5, "r²SCAN-D4": -29.1, "range": "2.4 kJ/mol, 8% of their mean size", "signs": "agree"}, "entropy_at_298_K_J_mol_K": -149.7, "parting": ["C–H 1.10 Å, order 0.93"], "forming": ["C–H 2.77 Å, order 0.00"], "other_bonds_between_the_two": ["Pt–C 2.18 Å, order 0.84"], "charge_on_the_first_reactants_atoms_e": 0.13, "spin_on_them": 0.7}]}], "rates": {"°C": [100, 200, 300, 400], "log10_rate_constant_cm3_per_molecule_and_s": {"ωB97M-V": [-18.6, -17.6, -16.9, -16.3], "PW6B95-D3(BJ)": [-17.1, -16.4, -15.9, -15.5], "PBE0-D3(BJ)": [-16.4, -15.8, -15.4, -15.0], "r²SCAN-D4": [-16.4, -15.8, -15.4, -15.0], "range": [2.2, 1.8, 1.5, 1.3]}, "ωB97M-V_log10_chance_per_collision": [-9.3, -8.4, -7.7, -7.2], "ωB97M-V_limited_at_300_°C_by": "a saddle", "ωB97M-V_tunnelling_factor_at_the_highest_saddle": [8.2, 3.4, 2.3, 1.8]}, "run_times": ["search over shapes, conformers and spins, with the learned potential OrbMol-v2, 2 runs (28 to 29 atoms): 115 to 180 s each on 16 vCPUs (AMD EPYC).", "ωB97X-D3(BJ) relaxations and vibrations, and single points in four functionals, in PySCF, 2 runs (28 to 29 atoms): 2,460 to 5,111 s each on 8 vCPUs (AMD EPYC).", "search over shapes, conformers and spins, with the learned potential OrbMol-v2, 2 runs (4 to 5 atoms): 9 to 13 s each on 4 vCPUs (AMD EPYC, Intel Xeon).", "ωB97X-D3(BJ) relaxations and vibrations, and single points in four functionals, in PySCF, 2 runs (4 to 5 atoms): 15 to 17 s each on 4 vCPUs (AMD EPYC).", "search for a reaction's path, with the learned potential OrbMol-v2, 2 runs (33 atoms): 1,106 to 2,020 s each on 16 vCPUs (AMD EPYC, Intel Xeon).", "ωB97X-D3(BJ) saddle search and vibrations, and single points in four functionals, in PySCF (33 atoms): 3,447 s on 16 vCPUs (AMD EPYC).", "ωB97X-D3(BJ) relaxation of a complex, its vibrations, and single points in four functionals, in PySCF (33 atoms): 4,625 s on 16 vCPUs (AMD EPYC)."]}